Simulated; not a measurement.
{"series": "Thermal ALD from Ir(CH2CHCH2)3 and HCOOH", "what_changes": "the film or its face", "about": "These values are gathered from the members' own records, and the series may have further members that aren't given here. A pair of members is compared in the methods that have both. The methods disagree on it if two put it in opposite orders, each by more than any stated margin, and it's otherwise too close to tell if one is within that margin. Signs are counted likewise. A percentage is null where the mean size is within the margin. Agreement between methods doesn't show that they're right.", "quantities": [{"quantity": "the lowest temperature at which the film grows, limited or not, in K", "methods_and_checks": ["Our own mean-field simulations of thermal ALD on one face of the film, every 25 °C from 50 to 650 °C, with rate constants from plane-wave DFT: rev-vdW-DF2's structures and vibrations, and each functional's single points. Doses are 10 Pa of the precursor for 2 s and 100 Pa of each co-reactant for 10 s. optB88-vdW is close kin to rev-vdW-DF2, and RPBE has no dispersion, which can give a molecule a false barrier to landing. The model has only the film's own surface and buries free carbon only where a quantity says so, so it can miss the decomposition that ends a real window. It assumes that by-products never return, so that an uphill cycle can run, that a dose of Si or B limits itself, and that just one layer of a compound film can react in a cycle, and mixes freely. It also assumes that H and a co-reactant's own species don't crowd the precursor's, though in DFT's layers they do. Many windows rest on that, so a note gives rev-vdW-DF2's value with shared crowding where it differs. Each cycle has its own list of steps, whose choice can change a carbon-bearing precursor's growth hundreds of times, and decide whether there is any. A full layer can jam, since a step's products need their whole size in it, which can give a false lack of growth. Growth can be very sensitive to those sizes: making one residue 7% smaller cut one cycle's a hundredfold, and giving fragments that differ only in H their own sizes, in place of one, moved some onsets by over 200 K, in several functionals alike. Growth counts as the film's where it's near its composition, the precursor doesn't go on depositing with its residues, and no one foreign solid stays favoured, with over one atom a nm² of its foreign elements on the face, through all the doses (in unlimited growth, the precursor's) of the last cycle, or of most of the last ones where they swing. One usually is after some dose, so a real film may be impure. Growth doesn't count as self-limited where a longer dose of the precursor, or of a co-reactant with Al or Zn, was found to raise the deposit steeply, to several layers. All four functionals put every checked deposition from a halide, a carbonyl or RuO4 too far uphill, by about half of its enthalpy's mean size, so a lack of growth, or etching, may be false even where they agree. This model missed our pass mark against published processes (70% of each outcome right, and temperatures within 50 K, better than guessing their median and 75% in order). So did an earlier version, whose cases guided its changes. It ran at its own doses, on flat faces, and is fitted to no case, but wasn't built blind to any. Growth counted, self-limited or not, at any temperature that the paper tried, unless one foreign solid stayed favoured. The figures are rev-vdW-DF2's. Its new cases are too few for a pass. Of 6 processes that grew the metal, it grew it in 3, but all of those are just old cases with one more dose. In 6 that grew an oxide or a nitride, it grew no metal, but nothing else either. For 7 precursors, its temperatures of decomposition were a mean 219 K from the published ones (42% of the absolute temperature; +162 K with its sign), or 120 K (23%; +40 K) if their carbon can become graphite, against 85 K for guessing their median. Many of the published ones are only upper bounds, and one is disputed. On the old cases, which are no test of the changes, it grew the metal in 19 of the 24 that did (RPBE in 4, and rev-vdW-DF2 in 2 if every adsorbate crowds every other), and wrongly in 3 of the 11 that didn't. It was off by 78 K (16%; +58 K) in 18 lowest reported temperatures of growth, against 47 K for guessing, and by 267 K (50%; +255 K) in 8 of decomposition, or 126 K (24%; +37 K) with graphite, against 86 K. Temperatures outside 50 to 650 °C count as those ends, and without graphite 9 of the 15 precursors didn't decompose below 650 °C. Most of the processes that grew the metal burn the ligands of Ru, Rh or Ir, and none confirms the model's growth from a chloride, or of a silicide or an aluminide. The model also missed our pass mark on published processes for Co, Cu, Ni, Pt, W and four nitrides, with no silicide or aluminide among them. They were listed beforehand, but the model was then changed after runs on closely related cycles, and a few weren't calculated. In rev-vdW-DF2 it grew the metal in 13 of 15 that did (7 if every adsorbate crowds every other, and 4 in RPBE), though two of those were only a Cu precursor's own decomposition. The count stayed at 13 until more of nitrogen's steps were added, which made it 14, but that came after these results had been seen, so the gain is no test. It grew the metal in just 2 of 12 more that had been set aside as poorer tests. It grew a conducting nitride in 2 of 10 that did, and only from 450 °C. Of 28 that gave an oxide, another nitride or nothing, it wrongly grew the conductor in 11 (4 with that crowding), and nothing in 14. With O₂ or O₃ as the only co-reactant, all 12 processes of Co, Cu, Ni and W really gave oxides, but it gave the metal in 7. It was off by a mean 122 K (23% of the absolute temperature; +89 K with its sign) in 11 lowest reported temperatures of growth, most of all on the nitrides, against 79 K for guessing their median. In 11 temperatures of decomposition, many only bounds and none on Cu or Ni, it was off by 264 K (51%; +264 K), or 135 K (26%; +84 K) with graphite, against 66 K. Those figures count as 650 °C the 2 that didn't grow below that, and the 7 that didn't decompose (1 with graphite)."], "members": [{"member": "Ir(100)", "note": "With shared crowding, 873 K. The cycles already deposit from 523 K in rev-vdW-DF2 (solid C), 573 K in r²SCAN+rVV10 (solid C) and 498 K in optB88-vdW (solid C), and only the favouring of that solid keeps this from counting. How much of it would form wasn't calculated. The precursor's carbon has no sink in the model's main runs, so any that stays shuts the face, and limits the growth by assumption. A lack of deposition by the precursor alone, or a window's upper end, is therefore no sign that it's stable. In the other limit, if its carbon can also become graphite with no barrier, which may be too easy, the precursor alone first goes on depositing at 150 °C in rev-vdW-DF2. Only bare C atoms and chains become graphite, so any other fragments can jam the face, and delay that by over 100 K.", "rev-vdW-DF2": 798.0, "r²SCAN+rVV10": 898.0, "optB88-vdW": 798.0, "RPBE": 723.0}, {"member": "Ir(111)", "note": "None up to 923 K in r²SCAN+rVV10 and RPBE. With shared crowding, 598 K. The cycles already deposit from 573 K in rev-vdW-DF2 (solid C), 498 K in r²SCAN+rVV10 (solid C) and 523 K in optB88-vdW (solid C), and only the favouring of that solid keeps this from counting. How much of it would form wasn't calculated. At 400 °C rev-vdW-DF2 favours solid C after Ir(CH2CHCH2)3, by 1.14 eV an atom. The model keeps such atoms on top, for another dose to remove, so a real film may be less pure, or that solid. As the precursor lands, a ligand already lets go of much of its hold on the metal, so its binding includes that, and its first barriers aren't those of the whole molecule. Whether a search finds such a form is partly chance, and can make similar precursors' binding differ by over 2 eV. The precursor's carbon has no sink in the model's main runs, so any that stays shuts the face, and limits the growth by assumption. A lack of deposition by the precursor alone, or a window's upper end, is therefore no sign that it's stable. In the other limit, if its carbon can also become graphite with no barrier, which may be too easy, the precursor alone first goes on depositing at 200 °C in rev-vdW-DF2. Only bare C atoms and chains become graphite, so any other fragments can jam the face, and delay that by over 100 K.", "rev-vdW-DF2": 648.0, "optB88-vdW": 598.0}, {"member": "Ir(211)", "note": "None up to 923 K in rev-vdW-DF2, r²SCAN+rVV10, optB88-vdW and RPBE. The cycles already deposit from 323 K in rev-vdW-DF2 (solid C), 323 K in r²SCAN+rVV10 (solid C), 323 K in optB88-vdW (solid C) and 523 K in RPBE (solid C), and only the favouring of that solid keeps this from counting. How much of it would form wasn't calculated. In the model all sites are alike, and each fragment and top has the best place that was found, so on this face every site can act as the step's edge, and the terraces have no paths of their own. As the precursor lands, a ligand already lets go of much of its hold on the metal, so its binding includes that, and its first barriers aren't those of the whole molecule. Whether a search finds such a form is partly chance, and can make similar precursors' binding differ by over 2 eV. The precursor's carbon has no sink in the model's main runs, so any that stays shuts the face, and limits the growth by assumption. A lack of deposition by the precursor alone, or a window's upper end, is therefore no sign that it's stable. In the other limit, if its carbon can also become graphite with no barrier, which may be too easy, the precursor alone first goes on depositing at 50 °C in rev-vdW-DF2. Only bare C atoms and chains become graphite, so any other fragments can jam the face, and delay that by over 100 K. Growth counts as self-limited at 275 °C in r²SCAN+rVV10; 100 and 275 °C in optB88-vdW, though it's unlimited at a lower temperature. Only thresholds tell the two apart, so it may still rise in step with the dose. "}], "agreement": {"margin": 25.0, "all methods but RPBE": {"on_each_member's_sign": {"agree": 2, "disagree": 0}, "on_each_pair's_order": {"agree": 1, "disagree": 0}}, "all methods": {"on_each_member's_sign": {"agree": 2, "disagree": 0}, "on_each_pair's_order": {"agree": 1, "disagree": 0}}, "optB88-vdW against rev-vdW-DF2": {"on_each_member's_sign": {"agree": 2, "disagree": 0}, "on_each_pair's_order": {"agree": 1, "disagree": 0}, "mean_difference": -25.0, "mean_absolute_difference_as_percent_of_the_mean_size": 3.5, "mean_absolute_difference_in_changes_between_members_as_percent_of_their_mean_size": 33.3}}}, {"quantity": "the lowest temperature at which the precursor by itself goes on depositing its metal, or a carbide, nitride, oxide or phosphide of it, in K", "methods_and_checks": ["Our own mean-field simulations of thermal ALD on one face of the film, every 25 °C from 50 to 650 °C, with rate constants from plane-wave DFT: rev-vdW-DF2's structures and vibrations, and each functional's single points. Doses are 10 Pa of the precursor for 2 s and 100 Pa of each co-reactant for 10 s. optB88-vdW is close kin to rev-vdW-DF2, and RPBE has no dispersion, which can give a molecule a false barrier to landing. The model has only the film's own surface and buries free carbon only where a quantity says so, so it can miss the decomposition that ends a real window. It assumes that by-products never return, so that an uphill cycle can run, that a dose of Si or B limits itself, and that just one layer of a compound film can react in a cycle, and mixes freely. It also assumes that H and a co-reactant's own species don't crowd the precursor's, though in DFT's layers they do. Many windows rest on that, so a note gives rev-vdW-DF2's value with shared crowding where it differs. Each cycle has its own list of steps, whose choice can change a carbon-bearing precursor's growth hundreds of times, and decide whether there is any. A full layer can jam, since a step's products need their whole size in it, which can give a false lack of growth. Growth can be very sensitive to those sizes: making one residue 7% smaller cut one cycle's a hundredfold, and giving fragments that differ only in H their own sizes, in place of one, moved some onsets by over 200 K, in several functionals alike. Growth counts as the film's where it's near its composition, the precursor doesn't go on depositing with its residues, and no one foreign solid stays favoured, with over one atom a nm² of its foreign elements on the face, through all the doses (in unlimited growth, the precursor's) of the last cycle, or of most of the last ones where they swing. One usually is after some dose, so a real film may be impure. Growth doesn't count as self-limited where a longer dose of the precursor, or of a co-reactant with Al or Zn, was found to raise the deposit steeply, to several layers. All four functionals put every checked deposition from a halide, a carbonyl or RuO4 too far uphill, by about half of its enthalpy's mean size, so a lack of growth, or etching, may be false even where they agree. This model missed our pass mark against published processes (70% of each outcome right, and temperatures within 50 K, better than guessing their median and 75% in order). So did an earlier version, whose cases guided its changes. It ran at its own doses, on flat faces, and is fitted to no case, but wasn't built blind to any. Growth counted, self-limited or not, at any temperature that the paper tried, unless one foreign solid stayed favoured. The figures are rev-vdW-DF2's. Its new cases are too few for a pass. Of 6 processes that grew the metal, it grew it in 3, but all of those are just old cases with one more dose. In 6 that grew an oxide or a nitride, it grew no metal, but nothing else either. For 7 precursors, its temperatures of decomposition were a mean 219 K from the published ones (42% of the absolute temperature; +162 K with its sign), or 120 K (23%; +40 K) if their carbon can become graphite, against 85 K for guessing their median. Many of the published ones are only upper bounds, and one is disputed. On the old cases, which are no test of the changes, it grew the metal in 19 of the 24 that did (RPBE in 4, and rev-vdW-DF2 in 2 if every adsorbate crowds every other), and wrongly in 3 of the 11 that didn't. It was off by 78 K (16%; +58 K) in 18 lowest reported temperatures of growth, against 47 K for guessing, and by 267 K (50%; +255 K) in 8 of decomposition, or 126 K (24%; +37 K) with graphite, against 86 K. Temperatures outside 50 to 650 °C count as those ends, and without graphite 9 of the 15 precursors didn't decompose below 650 °C. Most of the processes that grew the metal burn the ligands of Ru, Rh or Ir, and none confirms the model's growth from a chloride, or of a silicide or an aluminide. The model also missed our pass mark on published processes for Co, Cu, Ni, Pt, W and four nitrides, with no silicide or aluminide among them. They were listed beforehand, but the model was then changed after runs on closely related cycles, and a few weren't calculated. In rev-vdW-DF2 it grew the metal in 13 of 15 that did (7 if every adsorbate crowds every other, and 4 in RPBE), though two of those were only a Cu precursor's own decomposition. The count stayed at 13 until more of nitrogen's steps were added, which made it 14, but that came after these results had been seen, so the gain is no test. It grew the metal in just 2 of 12 more that had been set aside as poorer tests. It grew a conducting nitride in 2 of 10 that did, and only from 450 °C. Of 28 that gave an oxide, another nitride or nothing, it wrongly grew the conductor in 11 (4 with that crowding), and nothing in 14. With O₂ or O₃ as the only co-reactant, all 12 processes of Co, Cu, Ni and W really gave oxides, but it gave the metal in 7. It was off by a mean 122 K (23% of the absolute temperature; +89 K with its sign) in 11 lowest reported temperatures of growth, most of all on the nitrides, against 79 K for guessing their median. In 11 temperatures of decomposition, many only bounds and none on Cu or Ni, it was off by 264 K (51%; +264 K), or 135 K (26%; +84 K) with graphite, against 66 K. Those figures count as 650 °C the 2 that didn't grow below that, and the 7 that didn't decompose (1 with graphite)."], "members": [{"member": "Ir(100)", "note": "No temperature can be given in rev-vdW-DF2, r²SCAN+rVV10, optB88-vdW and RPBE. The precursor's carbon has no sink in the model's main runs, so any that stays shuts the face, and limits the growth by assumption. A lack of deposition by the precursor alone, or a window's upper end, is therefore no sign that it's stable. In the other limit, if its carbon can also become graphite with no barrier, which may be too easy, the precursor alone first goes on depositing at 150 °C in rev-vdW-DF2. Only bare C atoms and chains become graphite, so any other fragments can jam the face, and delay that by over 100 K."}, {"member": "Ir(111)", "note": "No temperature can be given in RPBE. With shared crowding, 623 K. As the precursor lands, a ligand already lets go of much of its hold on the metal, so its binding includes that, and its first barriers aren't those of the whole molecule. Whether a search finds such a form is partly chance, and can make similar precursors' binding differ by over 2 eV. The precursor's carbon has no sink in the model's main runs, so any that stays shuts the face, and limits the growth by assumption. A lack of deposition by the precursor alone, or a window's upper end, is therefore no sign that it's stable. In the other limit, if its carbon can also become graphite with no barrier, which may be too easy, the precursor alone first goes on depositing at 200 °C in rev-vdW-DF2. Only bare C atoms and chains become graphite, so any other fragments can jam the face, and delay that by over 100 K.", "rev-vdW-DF2": 673.0, "r²SCAN+rVV10": 573.0, "optB88-vdW": 648.0}, {"member": "Ir(211)", "note": "Perhaps lower in rev-vdW-DF2, r²SCAN+rVV10 and optB88-vdW. In the model all sites are alike, and each fragment and top has the best place that was found, so on this face every site can act as the step's edge, and the terraces have no paths of their own. As the precursor lands, a ligand already lets go of much of its hold on the metal, so its binding includes that, and its first barriers aren't those of the whole molecule. Whether a search finds such a form is partly chance, and can make similar precursors' binding differ by over 2 eV. The precursor's carbon has no sink in the model's main runs, so any that stays shuts the face, and limits the growth by assumption. A lack of deposition by the precursor alone, or a window's upper end, is therefore no sign that it's stable. In the other limit, if its carbon can also become graphite with no barrier, which may be too easy, the precursor alone first goes on depositing at 50 °C in rev-vdW-DF2. Only bare C atoms and chains become graphite, so any other fragments can jam the face, and delay that by over 100 K.", "rev-vdW-DF2": 323.0, "r²SCAN+rVV10": 323.0, "optB88-vdW": 323.0, "RPBE": 523.0}], "agreement": {"margin": 25.0, "all methods but RPBE": {"on_each_member's_sign": {"agree": 2, "disagree": 0}, "on_each_pair's_order": {"agree": 1, "disagree": 0}}, "all methods": {"on_each_member's_sign": {"agree": 2, "disagree": 0}, "on_each_pair's_order": {"agree": 1, "disagree": 0}}, "r²SCAN+rVV10 against rev-vdW-DF2": {"on_each_member's_sign": {"agree": 2, "disagree": 0}, "on_each_pair's_order": {"agree": 1, "disagree": 0}, "mean_difference": -50.0, "mean_absolute_difference_as_percent_of_the_mean_size": 10.0, "mean_absolute_difference_in_changes_between_members_as_percent_of_their_mean_size": 28.6}, "optB88-vdW against rev-vdW-DF2": {"on_each_member's_sign": {"agree": 2, "disagree": 0}, "on_each_pair's_order": {"agree": 1, "disagree": 0}, "mean_difference": -12.5, "mean_absolute_difference_as_percent_of_the_mean_size": 2.5, "mean_absolute_difference_in_changes_between_members_as_percent_of_their_mean_size": 7.1}}}, {"quantity": "the lowest temperature at which one dose of the precursor by itself leaves a C atom a nm² in broken ligands, in K", "methods_and_checks": ["Our own mean-field simulations of thermal ALD on one face of the film, every 25 °C from 50 to 650 °C, with rate constants from plane-wave DFT: rev-vdW-DF2's structures and vibrations, and each functional's single points. Doses are 10 Pa of the precursor for 2 s and 100 Pa of each co-reactant for 10 s. optB88-vdW is close kin to rev-vdW-DF2, and RPBE has no dispersion, which can give a molecule a false barrier to landing. The model has only the film's own surface and buries free carbon only where a quantity says so, so it can miss the decomposition that ends a real window. It assumes that by-products never return, so that an uphill cycle can run, that a dose of Si or B limits itself, and that just one layer of a compound film can react in a cycle, and mixes freely. It also assumes that H and a co-reactant's own species don't crowd the precursor's, though in DFT's layers they do. Many windows rest on that, so a note gives rev-vdW-DF2's value with shared crowding where it differs. Each cycle has its own list of steps, whose choice can change a carbon-bearing precursor's growth hundreds of times, and decide whether there is any. A full layer can jam, since a step's products need their whole size in it, which can give a false lack of growth. Growth can be very sensitive to those sizes: making one residue 7% smaller cut one cycle's a hundredfold, and giving fragments that differ only in H their own sizes, in place of one, moved some onsets by over 200 K, in several functionals alike. Growth counts as the film's where it's near its composition, the precursor doesn't go on depositing with its residues, and no one foreign solid stays favoured, with over one atom a nm² of its foreign elements on the face, through all the doses (in unlimited growth, the precursor's) of the last cycle, or of most of the last ones where they swing. One usually is after some dose, so a real film may be impure. Growth doesn't count as self-limited where a longer dose of the precursor, or of a co-reactant with Al or Zn, was found to raise the deposit steeply, to several layers. All four functionals put every checked deposition from a halide, a carbonyl or RuO4 too far uphill, by about half of its enthalpy's mean size, so a lack of growth, or etching, may be false even where they agree. This model missed our pass mark against published processes (70% of each outcome right, and temperatures within 50 K, better than guessing their median and 75% in order). So did an earlier version, whose cases guided its changes. It ran at its own doses, on flat faces, and is fitted to no case, but wasn't built blind to any. Growth counted, self-limited or not, at any temperature that the paper tried, unless one foreign solid stayed favoured. The figures are rev-vdW-DF2's. Its new cases are too few for a pass. Of 6 processes that grew the metal, it grew it in 3, but all of those are just old cases with one more dose. In 6 that grew an oxide or a nitride, it grew no metal, but nothing else either. For 7 precursors, its temperatures of decomposition were a mean 219 K from the published ones (42% of the absolute temperature; +162 K with its sign), or 120 K (23%; +40 K) if their carbon can become graphite, against 85 K for guessing their median. Many of the published ones are only upper bounds, and one is disputed. On the old cases, which are no test of the changes, it grew the metal in 19 of the 24 that did (RPBE in 4, and rev-vdW-DF2 in 2 if every adsorbate crowds every other), and wrongly in 3 of the 11 that didn't. It was off by 78 K (16%; +58 K) in 18 lowest reported temperatures of growth, against 47 K for guessing, and by 267 K (50%; +255 K) in 8 of decomposition, or 126 K (24%; +37 K) with graphite, against 86 K. Temperatures outside 50 to 650 °C count as those ends, and without graphite 9 of the 15 precursors didn't decompose below 650 °C. Most of the processes that grew the metal burn the ligands of Ru, Rh or Ir, and none confirms the model's growth from a chloride, or of a silicide or an aluminide. The model also missed our pass mark on published processes for Co, Cu, Ni, Pt, W and four nitrides, with no silicide or aluminide among them. They were listed beforehand, but the model was then changed after runs on closely related cycles, and a few weren't calculated. In rev-vdW-DF2 it grew the metal in 13 of 15 that did (7 if every adsorbate crowds every other, and 4 in RPBE), though two of those were only a Cu precursor's own decomposition. The count stayed at 13 until more of nitrogen's steps were added, which made it 14, but that came after these results had been seen, so the gain is no test. It grew the metal in just 2 of 12 more that had been set aside as poorer tests. It grew a conducting nitride in 2 of 10 that did, and only from 450 °C. Of 28 that gave an oxide, another nitride or nothing, it wrongly grew the conductor in 11 (4 with that crowding), and nothing in 14. With O₂ or O₃ as the only co-reactant, all 12 processes of Co, Cu, Ni and W really gave oxides, but it gave the metal in 7. It was off by a mean 122 K (23% of the absolute temperature; +89 K with its sign) in 11 lowest reported temperatures of growth, most of all on the nitrides, against 79 K for guessing their median. In 11 temperatures of decomposition, many only bounds and none on Cu or Ni, it was off by 264 K (51%; +264 K), or 135 K (26%; +84 K) with graphite, against 66 K. Those figures count as 650 °C the 2 that didn't grow below that, and the 7 that didn't decompose (1 with graphite)."], "members": [{"member": "Ir(100)", "note": "Perhaps lower in rev-vdW-DF2, r²SCAN+rVV10 and optB88-vdW. The precursor's carbon has no sink in the model's main runs, so any that stays shuts the face, and limits the growth by assumption. A lack of deposition by the precursor alone, or a window's upper end, is therefore no sign that it's stable. In the other limit, if its carbon can also become graphite with no barrier, which may be too easy, the precursor alone first goes on depositing at 150 °C in rev-vdW-DF2. Only bare C atoms and chains become graphite, so any other fragments can jam the face, and delay that by over 100 K.", "rev-vdW-DF2": 323.0, "r²SCAN+rVV10": 323.0, "optB88-vdW": 323.0, "RPBE": 698.0}, {"member": "Ir(111)", "note": "None up to 923 K in RPBE. Perhaps lower in rev-vdW-DF2, r²SCAN+rVV10 and optB88-vdW. As the precursor lands, a ligand already lets go of much of its hold on the metal, so its binding includes that, and its first barriers aren't those of the whole molecule. Whether a search finds such a form is partly chance, and can make similar precursors' binding differ by over 2 eV. The precursor's carbon has no sink in the model's main runs, so any that stays shuts the face, and limits the growth by assumption. A lack of deposition by the precursor alone, or a window's upper end, is therefore no sign that it's stable. In the other limit, if its carbon can also become graphite with no barrier, which may be too easy, the precursor alone first goes on depositing at 200 °C in rev-vdW-DF2. Only bare C atoms and chains become graphite, so any other fragments can jam the face, and delay that by over 100 K.", "rev-vdW-DF2": 323.0, "r²SCAN+rVV10": 323.0, "optB88-vdW": 323.0}, {"member": "Ir(211)", "note": "Perhaps lower in rev-vdW-DF2, r²SCAN+rVV10, optB88-vdW and RPBE. In the model all sites are alike, and each fragment and top has the best place that was found, so on this face every site can act as the step's edge, and the terraces have no paths of their own. As the precursor lands, a ligand already lets go of much of its hold on the metal, so its binding includes that, and its first barriers aren't those of the whole molecule. Whether a search finds such a form is partly chance, and can make similar precursors' binding differ by over 2 eV. The precursor's carbon has no sink in the model's main runs, so any that stays shuts the face, and limits the growth by assumption. A lack of deposition by the precursor alone, or a window's upper end, is therefore no sign that it's stable. In the other limit, if its carbon can also become graphite with no barrier, which may be too easy, the precursor alone first goes on depositing at 50 °C in rev-vdW-DF2. Only bare C atoms and chains become graphite, so any other fragments can jam the face, and delay that by over 100 K.", "rev-vdW-DF2": 323.0, "r²SCAN+rVV10": 323.0, "optB88-vdW": 323.0, "RPBE": 323.0}], "agreement": {"margin": 25.0, "all methods but RPBE": {"on_each_member's_sign": {"agree": 3, "disagree": 0}, "on_each_pair's_order": {"agree": 0, "disagree": 0, "too_close_to_tell": 3}}, "all methods": {"on_each_member's_sign": {"agree": 3, "disagree": 0}, "on_each_pair's_order": {"agree": 0, "disagree": 0, "too_close_to_tell": 3}}, "r²SCAN+rVV10 against rev-vdW-DF2": {"on_each_member's_sign": {"agree": 3, "disagree": 0}, "on_each_pair's_order": {"agree": 0, "disagree": 0, "too_close_to_tell": 3}, "mean_difference": 0.0, "mean_absolute_difference_as_percent_of_the_mean_size": 0.0, "mean_absolute_difference_in_changes_between_members_as_percent_of_their_mean_size": null}, "optB88-vdW against rev-vdW-DF2": {"on_each_member's_sign": {"agree": 3, "disagree": 0}, "on_each_pair's_order": {"agree": 0, "disagree": 0, "too_close_to_tell": 3}, "mean_difference": 0.0, "mean_absolute_difference_as_percent_of_the_mean_size": 0.0, "mean_absolute_difference_in_changes_between_members_as_percent_of_their_mean_size": null}, "RPBE against rev-vdW-DF2": {"on_each_member's_sign": {"agree": 2, "disagree": 0}, "on_each_pair's_order": {"agree": 0, "disagree": 0, "too_close_to_tell": 1}, "mean_difference": 188.0, "mean_absolute_difference_as_percent_of_the_mean_size": 58.0, "mean_absolute_difference_in_changes_between_members_as_percent_of_their_mean_size": null}}}, {"quantity": "the lowest temperature at which the precursor by itself goes on depositing if its carbon can also become graphite with no barrier, in K", "methods_and_checks": ["Our own mean-field simulations of thermal ALD on one face of the film, every 25 °C from 50 to 650 °C, with rate constants from plane-wave DFT: rev-vdW-DF2's structures and vibrations, and each functional's single points. Doses are 10 Pa of the precursor for 2 s and 100 Pa of each co-reactant for 10 s. optB88-vdW is close kin to rev-vdW-DF2, and RPBE has no dispersion, which can give a molecule a false barrier to landing. The model has only the film's own surface and buries free carbon only where a quantity says so, so it can miss the decomposition that ends a real window. It assumes that by-products never return, so that an uphill cycle can run, that a dose of Si or B limits itself, and that just one layer of a compound film can react in a cycle, and mixes freely. It also assumes that H and a co-reactant's own species don't crowd the precursor's, though in DFT's layers they do. Many windows rest on that, so a note gives rev-vdW-DF2's value with shared crowding where it differs. Each cycle has its own list of steps, whose choice can change a carbon-bearing precursor's growth hundreds of times, and decide whether there is any. A full layer can jam, since a step's products need their whole size in it, which can give a false lack of growth. Growth can be very sensitive to those sizes: making one residue 7% smaller cut one cycle's a hundredfold, and giving fragments that differ only in H their own sizes, in place of one, moved some onsets by over 200 K, in several functionals alike. Growth counts as the film's where it's near its composition, the precursor doesn't go on depositing with its residues, and no one foreign solid stays favoured, with over one atom a nm² of its foreign elements on the face, through all the doses (in unlimited growth, the precursor's) of the last cycle, or of most of the last ones where they swing. One usually is after some dose, so a real film may be impure. Growth doesn't count as self-limited where a longer dose of the precursor, or of a co-reactant with Al or Zn, was found to raise the deposit steeply, to several layers. All four functionals put every checked deposition from a halide, a carbonyl or RuO4 too far uphill, by about half of its enthalpy's mean size, so a lack of growth, or etching, may be false even where they agree. This model missed our pass mark against published processes (70% of each outcome right, and temperatures within 50 K, better than guessing their median and 75% in order). So did an earlier version, whose cases guided its changes. It ran at its own doses, on flat faces, and is fitted to no case, but wasn't built blind to any. Growth counted, self-limited or not, at any temperature that the paper tried, unless one foreign solid stayed favoured. The figures are rev-vdW-DF2's. Its new cases are too few for a pass. Of 6 processes that grew the metal, it grew it in 3, but all of those are just old cases with one more dose. In 6 that grew an oxide or a nitride, it grew no metal, but nothing else either. For 7 precursors, its temperatures of decomposition were a mean 219 K from the published ones (42% of the absolute temperature; +162 K with its sign), or 120 K (23%; +40 K) if their carbon can become graphite, against 85 K for guessing their median. Many of the published ones are only upper bounds, and one is disputed. On the old cases, which are no test of the changes, it grew the metal in 19 of the 24 that did (RPBE in 4, and rev-vdW-DF2 in 2 if every adsorbate crowds every other), and wrongly in 3 of the 11 that didn't. It was off by 78 K (16%; +58 K) in 18 lowest reported temperatures of growth, against 47 K for guessing, and by 267 K (50%; +255 K) in 8 of decomposition, or 126 K (24%; +37 K) with graphite, against 86 K. Temperatures outside 50 to 650 °C count as those ends, and without graphite 9 of the 15 precursors didn't decompose below 650 °C. Most of the processes that grew the metal burn the ligands of Ru, Rh or Ir, and none confirms the model's growth from a chloride, or of a silicide or an aluminide. The model also missed our pass mark on published processes for Co, Cu, Ni, Pt, W and four nitrides, with no silicide or aluminide among them. They were listed beforehand, but the model was then changed after runs on closely related cycles, and a few weren't calculated. In rev-vdW-DF2 it grew the metal in 13 of 15 that did (7 if every adsorbate crowds every other, and 4 in RPBE), though two of those were only a Cu precursor's own decomposition. The count stayed at 13 until more of nitrogen's steps were added, which made it 14, but that came after these results had been seen, so the gain is no test. It grew the metal in just 2 of 12 more that had been set aside as poorer tests. It grew a conducting nitride in 2 of 10 that did, and only from 450 °C. Of 28 that gave an oxide, another nitride or nothing, it wrongly grew the conductor in 11 (4 with that crowding), and nothing in 14. With O₂ or O₃ as the only co-reactant, all 12 processes of Co, Cu, Ni and W really gave oxides, but it gave the metal in 7. It was off by a mean 122 K (23% of the absolute temperature; +89 K with its sign) in 11 lowest reported temperatures of growth, most of all on the nitrides, against 79 K for guessing their median. In 11 temperatures of decomposition, many only bounds and none on Cu or Ni, it was off by 264 K (51%; +264 K), or 135 K (26%; +84 K) with graphite, against 66 K. Those figures count as 650 °C the 2 that didn't grow below that, and the 7 that didn't decompose (1 with graphite)."], "members": [{"member": "Ir(100)", "note": "No temperature can be given in RPBE. With shared crowding, 473 K. The precursor's carbon has no sink in the model's main runs, so any that stays shuts the face, and limits the growth by assumption. A lack of deposition by the precursor alone, or a window's upper end, is therefore no sign that it's stable. In the other limit, if its carbon can also become graphite with no barrier, which may be too easy, the precursor alone first goes on depositing at 150 °C in rev-vdW-DF2. Only bare C atoms and chains become graphite, so any other fragments can jam the face, and delay that by over 100 K.", "rev-vdW-DF2": 423.0, "r²SCAN+rVV10": 448.0, "optB88-vdW": 423.0}, {"member": "Ir(111)", "note": "No temperature can be given in RPBE. As the precursor lands, a ligand already lets go of much of its hold on the metal, so its binding includes that, and its first barriers aren't those of the whole molecule. Whether a search finds such a form is partly chance, and can make similar precursors' binding differ by over 2 eV. The precursor's carbon has no sink in the model's main runs, so any that stays shuts the face, and limits the growth by assumption. A lack of deposition by the precursor alone, or a window's upper end, is therefore no sign that it's stable. In the other limit, if its carbon can also become graphite with no barrier, which may be too easy, the precursor alone first goes on depositing at 200 °C in rev-vdW-DF2. Only bare C atoms and chains become graphite, so any other fragments can jam the face, and delay that by over 100 K.", "rev-vdW-DF2": 473.0, "r²SCAN+rVV10": 523.0, "optB88-vdW": 473.0}, {"member": "Ir(211)", "note": "Perhaps lower in rev-vdW-DF2, r²SCAN+rVV10 and optB88-vdW. In the model all sites are alike, and each fragment and top has the best place that was found, so on this face every site can act as the step's edge, and the terraces have no paths of their own. As the precursor lands, a ligand already lets go of much of its hold on the metal, so its binding includes that, and its first barriers aren't those of the whole molecule. Whether a search finds such a form is partly chance, and can make similar precursors' binding differ by over 2 eV. The precursor's carbon has no sink in the model's main runs, so any that stays shuts the face, and limits the growth by assumption. A lack of deposition by the precursor alone, or a window's upper end, is therefore no sign that it's stable. In the other limit, if its carbon can also become graphite with no barrier, which may be too easy, the precursor alone first goes on depositing at 50 °C in rev-vdW-DF2. Only bare C atoms and chains become graphite, so any other fragments can jam the face, and delay that by over 100 K.", "rev-vdW-DF2": 323.0, "r²SCAN+rVV10": 323.0, "optB88-vdW": 323.0, "RPBE": 523.0}], "agreement": {"margin": 25.0, "all methods but RPBE": {"on_each_member's_sign": {"agree": 3, "disagree": 0}, "on_each_pair's_order": {"agree": 3, "disagree": 0}}, "all methods": {"on_each_member's_sign": {"agree": 3, "disagree": 0}, "on_each_pair's_order": {"agree": 3, "disagree": 0}}, "r²SCAN+rVV10 against rev-vdW-DF2": {"on_each_member's_sign": {"agree": 3, "disagree": 0}, "on_each_pair's_order": {"agree": 3, "disagree": 0}, "mean_difference": 25.0, "mean_absolute_difference_as_percent_of_the_mean_size": 6.2, "mean_absolute_difference_in_changes_between_members_as_percent_of_their_mean_size": 33.3}, "optB88-vdW against rev-vdW-DF2": {"on_each_member's_sign": {"agree": 3, "disagree": 0}, "on_each_pair's_order": {"agree": 3, "disagree": 0}, "mean_difference": 0.0, "mean_absolute_difference_as_percent_of_the_mean_size": 0.0, "mean_absolute_difference_in_changes_between_members_as_percent_of_their_mean_size": 0.0}}}, {"quantity": "the width of the film's window of self-limited growth up to 400 °C, in K (25 for each temperature in it)", "methods_and_checks": ["Our own mean-field simulations of thermal ALD on one face of the film, every 25 °C from 50 to 650 °C, with rate constants from plane-wave DFT: rev-vdW-DF2's structures and vibrations, and each functional's single points. Doses are 10 Pa of the precursor for 2 s and 100 Pa of each co-reactant for 10 s. optB88-vdW is close kin to rev-vdW-DF2, and RPBE has no dispersion, which can give a molecule a false barrier to landing. The model has only the film's own surface and buries free carbon only where a quantity says so, so it can miss the decomposition that ends a real window. It assumes that by-products never return, so that an uphill cycle can run, that a dose of Si or B limits itself, and that just one layer of a compound film can react in a cycle, and mixes freely. It also assumes that H and a co-reactant's own species don't crowd the precursor's, though in DFT's layers they do. Many windows rest on that, so a note gives rev-vdW-DF2's value with shared crowding where it differs. Each cycle has its own list of steps, whose choice can change a carbon-bearing precursor's growth hundreds of times, and decide whether there is any. A full layer can jam, since a step's products need their whole size in it, which can give a false lack of growth. Growth can be very sensitive to those sizes: making one residue 7% smaller cut one cycle's a hundredfold, and giving fragments that differ only in H their own sizes, in place of one, moved some onsets by over 200 K, in several functionals alike. Growth counts as the film's where it's near its composition, the precursor doesn't go on depositing with its residues, and no one foreign solid stays favoured, with over one atom a nm² of its foreign elements on the face, through all the doses (in unlimited growth, the precursor's) of the last cycle, or of most of the last ones where they swing. One usually is after some dose, so a real film may be impure. Growth doesn't count as self-limited where a longer dose of the precursor, or of a co-reactant with Al or Zn, was found to raise the deposit steeply, to several layers. All four functionals put every checked deposition from a halide, a carbonyl or RuO4 too far uphill, by about half of its enthalpy's mean size, so a lack of growth, or etching, may be false even where they agree. This model missed our pass mark against published processes (70% of each outcome right, and temperatures within 50 K, better than guessing their median and 75% in order). So did an earlier version, whose cases guided its changes. It ran at its own doses, on flat faces, and is fitted to no case, but wasn't built blind to any. Growth counted, self-limited or not, at any temperature that the paper tried, unless one foreign solid stayed favoured. The figures are rev-vdW-DF2's. Its new cases are too few for a pass. Of 6 processes that grew the metal, it grew it in 3, but all of those are just old cases with one more dose. In 6 that grew an oxide or a nitride, it grew no metal, but nothing else either. For 7 precursors, its temperatures of decomposition were a mean 219 K from the published ones (42% of the absolute temperature; +162 K with its sign), or 120 K (23%; +40 K) if their carbon can become graphite, against 85 K for guessing their median. Many of the published ones are only upper bounds, and one is disputed. On the old cases, which are no test of the changes, it grew the metal in 19 of the 24 that did (RPBE in 4, and rev-vdW-DF2 in 2 if every adsorbate crowds every other), and wrongly in 3 of the 11 that didn't. It was off by 78 K (16%; +58 K) in 18 lowest reported temperatures of growth, against 47 K for guessing, and by 267 K (50%; +255 K) in 8 of decomposition, or 126 K (24%; +37 K) with graphite, against 86 K. Temperatures outside 50 to 650 °C count as those ends, and without graphite 9 of the 15 precursors didn't decompose below 650 °C. Most of the processes that grew the metal burn the ligands of Ru, Rh or Ir, and none confirms the model's growth from a chloride, or of a silicide or an aluminide. The model also missed our pass mark on published processes for Co, Cu, Ni, Pt, W and four nitrides, with no silicide or aluminide among them. They were listed beforehand, but the model was then changed after runs on closely related cycles, and a few weren't calculated. In rev-vdW-DF2 it grew the metal in 13 of 15 that did (7 if every adsorbate crowds every other, and 4 in RPBE), though two of those were only a Cu precursor's own decomposition. The count stayed at 13 until more of nitrogen's steps were added, which made it 14, but that came after these results had been seen, so the gain is no test. It grew the metal in just 2 of 12 more that had been set aside as poorer tests. It grew a conducting nitride in 2 of 10 that did, and only from 450 °C. Of 28 that gave an oxide, another nitride or nothing, it wrongly grew the conductor in 11 (4 with that crowding), and nothing in 14. With O₂ or O₃ as the only co-reactant, all 12 processes of Co, Cu, Ni and W really gave oxides, but it gave the metal in 7. It was off by a mean 122 K (23% of the absolute temperature; +89 K with its sign) in 11 lowest reported temperatures of growth, most of all on the nitrides, against 79 K for guessing their median. In 11 temperatures of decomposition, many only bounds and none on Cu or Ni, it was off by 264 K (51%; +264 K), or 135 K (26%; +84 K) with graphite, against 66 K. Those figures count as 650 °C the 2 that didn't grow below that, and the 7 that didn't decompose (1 with graphite)."], "members": [{"member": "Ir(100)", "note": "The precursor's carbon has no sink in the model's main runs, so any that stays shuts the face, and limits the growth by assumption. A lack of deposition by the precursor alone, or a window's upper end, is therefore no sign that it's stable. In the other limit, if its carbon can also become graphite with no barrier, which may be too easy, the precursor alone first goes on depositing at 150 °C in rev-vdW-DF2. Only bare C atoms and chains become graphite, so any other fragments can jam the face, and delay that by over 100 K.", "rev-vdW-DF2": 0.0, "r²SCAN+rVV10": 0.0, "optB88-vdW": 0.0, "RPBE": 0.0}, {"member": "Ir(111)", "note": "With shared crowding, 75 K. The precursor's own deposition leaves 0 K of rev-vdW-DF2's window if its carbon can also become graphite with no barrier. At 400 °C rev-vdW-DF2 favours solid C after Ir(CH2CHCH2)3, by 1.14 eV an atom. The model keeps such atoms on top, for another dose to remove, so a real film may be less pure, or that solid. As the precursor lands, a ligand already lets go of much of its hold on the metal, so its binding includes that, and its first barriers aren't those of the whole molecule. Whether a search finds such a form is partly chance, and can make similar precursors' binding differ by over 2 eV. The precursor's carbon has no sink in the model's main runs, so any that stays shuts the face, and limits the growth by assumption. A lack of deposition by the precursor alone, or a window's upper end, is therefore no sign that it's stable. In the other limit, if its carbon can also become graphite with no barrier, which may be too easy, the precursor alone first goes on depositing at 200 °C in rev-vdW-DF2. Only bare C atoms and chains become graphite, so any other fragments can jam the face, and delay that by over 100 K.", "rev-vdW-DF2": 50.0, "r²SCAN+rVV10": 0.0, "optB88-vdW": 75.0, "RPBE": 0.0}, {"member": "Ir(211)", "note": "In the model all sites are alike, and each fragment and top has the best place that was found, so on this face every site can act as the step's edge, and the terraces have no paths of their own. As the precursor lands, a ligand already lets go of much of its hold on the metal, so its binding includes that, and its first barriers aren't those of the whole molecule. Whether a search finds such a form is partly chance, and can make similar precursors' binding differ by over 2 eV. The precursor's carbon has no sink in the model's main runs, so any that stays shuts the face, and limits the growth by assumption. A lack of deposition by the precursor alone, or a window's upper end, is therefore no sign that it's stable. In the other limit, if its carbon can also become graphite with no barrier, which may be too easy, the precursor alone first goes on depositing at 50 °C in rev-vdW-DF2. Only bare C atoms and chains become graphite, so any other fragments can jam the face, and delay that by over 100 K. Growth counts as self-limited at 275 °C in r²SCAN+rVV10; 100 and 275 °C in optB88-vdW, though it's unlimited at a lower temperature. Only thresholds tell the two apart, so it may still rise in step with the dose. ", "rev-vdW-DF2": 0.0, "r²SCAN+rVV10": 0.0, "optB88-vdW": 0.0, "RPBE": 0.0}], "agreement": {"margin": 25.0, "all methods but RPBE": {"on_each_member's_sign": {"agree": 0, "disagree": 0, "too_close_to_tell": 3}, "on_each_pair's_order": {"agree": 0, "disagree": 0, "too_close_to_tell": 3}}, "all methods": {"on_each_member's_sign": {"agree": 0, "disagree": 0, "too_close_to_tell": 3}, "on_each_pair's_order": {"agree": 0, "disagree": 0, "too_close_to_tell": 3}}, "r²SCAN+rVV10 against rev-vdW-DF2": {"on_each_member's_sign": {"agree": 0, "disagree": 0, "too_close_to_tell": 3}, "on_each_pair's_order": {"agree": 0, "disagree": 0, "too_close_to_tell": 3}, "mean_difference": -16.7, "mean_absolute_difference_as_percent_of_the_mean_size": null, "mean_absolute_difference_in_changes_between_members_as_percent_of_their_mean_size": 100.0}, "optB88-vdW against rev-vdW-DF2": {"on_each_member's_sign": {"agree": 1, "disagree": 0, "too_close_to_tell": 2}, "on_each_pair's_order": {"agree": 2, "disagree": 0, "too_close_to_tell": 1}, "mean_difference": 8.33, "mean_absolute_difference_as_percent_of_the_mean_size": null, "mean_absolute_difference_in_changes_between_members_as_percent_of_their_mean_size": 50.0}, "RPBE against rev-vdW-DF2": {"on_each_member's_sign": {"agree": 0, "disagree": 0, "too_close_to_tell": 3}, "on_each_pair's_order": {"agree": 0, "disagree": 0, "too_close_to_tell": 3}, "mean_difference": -16.7, "mean_absolute_difference_as_percent_of_the_mean_size": null, "mean_absolute_difference_in_changes_between_members_as_percent_of_their_mean_size": 100.0}}}]}